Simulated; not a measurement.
{"subject": "Segregation of Y to the (10-12)[1-210] symmetric tilt boundary of Ru (hcp)", "series": ["Guests at the (10-12)[1-210] symmetric tilt boundary of Ru (hcp), in which the guest changes", "Y at the grain boundaries of Ru (hcp), in which the boundary changes", "Y at the (10-12)[1-210] symmetric tilt boundary of hcp metals, in which the host changes"], "method": "Plane-wave PAW r²SCAN, at a cutoff of 450 eV, with no spin–orbit coupling, zero-point energy or entropy. The periodic cell has 128 sites and one guest for every 0.69 nm² of the boundary, 8.3 Å from its images. Its size is fixed, and its second boundary, whose atoms are held, is 12.7 Å away. The learned potential PET-MAD proposed forms at the boundary from 21 starts. r²SCAN relaxed 6 of those forms, mostly the likeliest to be lowest. The perfect crystal, in a cell of 96 sites, was searched likewise. The starts had the guest both on sites and in holes, and an atom that it replaces goes to the perfect crystal. A guest beside a vacancy wasn't tried, and a large one may lie lower there. Relaxations ran to 0.015 eV/Å, looser than the program's default, on 6 k-points with a Gaussian smearing of 0.25 eV. Each energy is a single point on 36 k-points, at a smearing of 0.15 eV, with a search for lower electronic states, extrapolated to no smearing. In those the program solves a few k-points and interpolates to the rest, which isn't its default, and the search's trials take a coarser mesh. The other cells' meshes are about as dense. The other methods are such single points on r²SCAN's lowest structures, scaled to their own volume of Ru: PBEsol (360 eV, lengths × 0.9954) and RPBE (360 eV, lengths × 1.0116). Neighbours are an element's atoms up to 1.25 times as far as its nearest. A segregation energy is a form's energy less that of the guest's lowest form in the perfect crystal, so a negative one means that the boundary binds it. Whether the guest would dissolve or precipitate isn't tested.", "known_errors": "In our tests on 14 cases in metals, twice the area moved the lowest segregation energy by 0.04 eV on average (6% of the mean size, and at most 0.20 eV), and the change in the work of separation by 0.05 eV on average (5% of the mean size, and at most 0.39 eV). Harder searches on other potentials found a form over 0.05 eV lower, in the bulk or at the boundary, in none of 40 random cases, and on the faces in 1 of 40.", "lab_check": "This sort missed its lab check, of segregation energies in metals. Differences between guests' enthalpies in one metal were off by 0.43 eV, or 139% of their measured size. The median of three of our higher-energy boundaries stood for a polycrystal. Ours is the lowest site's energy at 0 K, while a measurement is made hot, and averages over many sites.", "clean_boundary": {"method": "r²SCAN", "crystal": "hcp", "disorientation_deg": 84.59, "energy_J_m2": 0.97, "excess_volume_A": 0.09, "work_of_separation_J_m2": 5.69, "roomiest_hole_radius_A": 1.89, "roomiest_hole_radius_in_the_bulk_A": 1.89, "repeat_in_coincidence_cells": 1, "found_by": "A search of 2,447 trials on interatomic potentials, ranked by the learned PET-MAD, varied the grains' slide, the boundary's number of atoms and its repeat, at the crystal's composition. r²SCAN relaxed the lowest candidates, and this is the lowest of those that ended soundly, or the simplest that ties with it."}, "in_the_perfect_crystal": [{"form": "in place of Ru", "r²SCAN": {"site_without_the_guest": {"neighbours": "12 Ru at a mean 2.67 Å", "Voronoi_volume_A3": 13.5}, "guest_to_neighbours_A": {"Ru": [2.75, 2.75, 2.75, 2.75, 2.75, 2.75, 2.79, 2.79, 2.79, 2.79, 2.79, 2.79]}, "guest_Voronoi_volume_A3": 15.0, "largest_move_of_the_host_A": 0.11, "guest_Bader_charge_e": 1.47}}], "at_the_boundary": [{"form": "in place of Ru, on the plane (the roomiest site)", "such_places_per_nm2": 5.84, "r²SCAN": {"site_without_the_guest": {"neighbours": "13 Ru at a mean 2.79 Å", "Voronoi_volume_A3": 14.8}, "guest_to_neighbours_A": {"Ru": [2.69, 2.78, 2.78, 2.83, 2.83, 2.83, 2.83, 3.0, 3.0, 3.0, 3.0, 3.01, 3.01]}, "guest_Voronoi_volume_A3": 16.5, "largest_move_of_the_host_A": 0.18, "guest_Bader_charge_e": 1.54, "segregation_energy_eV": -1.51}}, {"form": "in place of Ru, 3.4 Å from the plane", "such_places_per_nm2": 11.68, "r²SCAN": {"site_without_the_guest": {"neighbours": "12 Ru at a mean 2.68 Å", "Voronoi_volume_A3": 13.6}, "guest_off_that_site_A": 0.39, "guest_to_neighbours_A": {"Ru": [2.68, 2.78, 2.78, 2.79, 2.79, 2.87, 2.87, 2.94, 2.94, 2.98, 3.03, 3.06, 3.07]}, "guest_Voronoi_volume_A3": 16.5, "largest_move_of_the_host_A": 0.6, "guest_Bader_charge_e": 1.54, "segregation_energy_eV": -1.01}}, {"form": "in place of Ru, 1.3 Å from the plane", "such_places_per_nm2": 11.68, "r²SCAN": {"site_without_the_guest": {"neighbours": "12 Ru at a mean 2.68 Å", "Voronoi_volume_A3": 13.6}, "guest_to_neighbours_A": {"Ru": [2.7, 2.7, 2.77, 2.79, 2.79, 2.79, 2.79, 2.8, 2.8, 2.85, 2.85, 3.01]}, "guest_Voronoi_volume_A3": 15.5, "largest_move_of_the_host_A": 0.27, "guest_Bader_charge_e": 1.48, "segregation_energy_eV": -0.57}}, {"form": "in place of Ru, 1.9 Å from the plane", "such_places_per_nm2": 11.68, "r²SCAN": {"site_without_the_guest": {"neighbours": "12 Ru at a mean 2.69 Å", "Voronoi_volume_A3": 13.6}, "guest_to_neighbours_A": {"Ru": [2.63, 2.63, 2.67, 2.67, 2.76, 2.79, 2.79, 2.88, 2.88, 2.94, 2.94, 3.05]}, "guest_Voronoi_volume_A3": 15.3, "largest_move_of_the_host_A": 0.22, "guest_Bader_charge_e": 1.45, "segregation_energy_eV": -0.28}}, {"form": "in place of Ru, 2.9 Å from the plane", "such_places_per_nm2": 11.68, "r²SCAN": {"site_without_the_guest": {"neighbours": "12 Ru at a mean 2.68 Å", "Voronoi_volume_A3": 13.6}, "guest_to_neighbours_A": {"Ru": [2.69, 2.69, 2.72, 2.72, 2.74, 2.79, 2.79, 2.8, 2.8, 2.86, 2.86, 3.03]}, "guest_Voronoi_volume_A3": 15.3, "largest_move_of_the_host_A": 0.18, "guest_Bader_charge_e": 1.47, "segregation_energy_eV": -0.27}}, {"form": "in place of Ru, on the plane (the tightest site)", "such_places_per_nm2": 5.84, "r²SCAN": {"site_without_the_guest": {"neighbours": "11 Ru at a mean 2.61 Å", "Voronoi_volume_A3": 12.9}, "guest_to_neighbours_A": {"Ru": [2.63, 2.63, 2.63, 2.63, 2.73, 2.73, 2.73, 2.73, 2.74, 2.81, 2.81]}, "guest_Voronoi_volume_A3": 14.5, "largest_move_of_the_host_A": 0.13, "guest_Bader_charge_e": 1.38, "segregation_energy_eV": 0.31}}], "lowest_form": {"segregation_energy_eV": {"r²SCAN": -1.51, "PBEsol": -1.52, "RPBE": -1.42}, "agreement": "The methods agree on the sign. In r²SCAN, PBEsol and RPBE the boundary binds the guest. They span 0.10 eV, or 7% of the largest."}, "cohesion": {"method": "The cell is parted at the weakest cut that was found for the clean boundary (others may be as weak) by 13 Å of vacuum, with a dipole correction, and relaxed. The change in the work of separation is the guest's energy on the faces less that in its lowest form at the boundary (Rice and Wang's measure), so a positive one strengthens it and a negative one embrittles it. This is ideal brittle parting, with no plasticity, and it matters only as far as the guest gathers there. r²SCAN relaxed 5 of the potential's forms on the faces.", "lab_check": "This sort passed its lab check, of the sign of a guest's effect on cohesion in metals. Most of those measurements are loose, and the size of the change is unchecked.", "with_the_guest_in_its_lowest_form_on_or_just_under_either_face": {"form": "added, 0.9 Å beyond the outermost plane of a face", "r²SCAN": {"guest_to_neighbours_A": {"Ru": [2.82, 2.83, 2.9, 2.91, 2.92]}, "largest_move_of_the_host_A": 0.05, "guest_Bader_charge_e": 1.55, "change_in_work_function_eV": -1.17, "segregation_energy_eV": -3.99}, "change_in_work_of_separation_eV_per_guest": {"r²SCAN": -2.48, "PBEsol": -2.6, "RPBE": -2.17}, "at_this_coverage": {"r²SCAN": {"J_m2": -0.58, "percent_of_the_clean_work": -10.2}}, "agreement": "The methods agree on the sign. In r²SCAN, PBEsol and RPBE it lowers the work of separation of the boundary. They span 0.43 eV, or 17% of the largest."}, "with_the_guest_left_where_that_cut_finds_it": {"form": "in place of Ru, 0.5 Å beneath the outermost plane of a face, though open to the vacuum", "r²SCAN": {"site_without_the_guest": {"neighbours": "10 Ru at a mean 2.66 Å", "Voronoi_volume_A3": 17.3}, "guest_off_that_site_A": 1.03, "guest_to_neighbours_A": {"Ru": [2.57, 2.71, 2.71, 2.93, 2.93]}, "largest_move_of_the_host_A": 0.22, "guest_Bader_charge_e": 1.57, "change_in_work_function_eV": -0.21, "segregation_energy_eV": -2.51}, "change_in_work_of_separation_eV_per_guest": {"r²SCAN": -1.0, "PBEsol": -1.01, "RPBE": -0.84}, "at_this_coverage": {"r²SCAN": {"J_m2": -0.23, "percent_of_the_clean_work": -4.1}}, "agreement": "The methods agree on the sign. In r²SCAN, PBEsol and RPBE it lowers the work of this parting, which isn't the easiest. They span 0.17 eV, or 17% of the largest."}}, "structure": {"about": "The lowest form at the boundary, relaxed in r²SCAN, in Å, from the guest outwards. The boundary is normal to z.", "cell": [[5.408, 6.333, 0.0], [-5.408, 6.333, 0.0], [0.0, 0.0, 25.388]], "atoms": "Y 0.00 0.00 0.00; Ru 0.00 -2.69 0.00; Ru 2.78 -0.04 -0.01; Ru -2.78 -0.04 0.00; Ru 1.40 2.00 1.43; Ru 1.40 2.00 -1.43; Ru -1.41 2.00 1.43; Ru -1.41 2.00 -1.43; Ru 1.36 -1.77 2.00; Ru 1.36 -1.77 -2.00; Ru -1.37 -1.77 2.00; Ru -1.37 -1.77 -2.00; Ru 0.00 0.27 -3.00; Ru 0.00 0.27 3.00; Ru 0.00 3.71 0.00; Ru 2.68 -2.60 0.00; Ru -2.68 -2.60 0.00; Ru 2.68 0.26 -2.93; Ru 2.68 0.26 2.93; Ru -2.69 0.26 -2.93; Ru -2.69 0.26 2.93; Ru 0.00 2.83 3.47; Ru 0.00 2.83 -3.47; Ru 1.37 -4.48 -1.33; Ru -1.37 -4.48 -1.33; Ru 1.37 -4.48 1.32; Ru -1.37 -4.48 1.32; Ru 0.00 -3.49 3.47; Ru 0.00 -3.49 -3.47; Ru 1.34 -1.49 4.56; Ru 1.34 -1.49 -4.56; Ru -1.35 -1.49 -4.56; Ru -1.35 -1.49 4.56; Ru 1.35 4.62 -1.95; Ru 1.36 4.62 1.95; Ru -1.36 4.62 -1.95; Ru -1.36 4.62 1.95; Ru 2.71 2.84 3.49; Ru 2.71 2.84 -3.49; Ru -2.72 2.84 3.49; Ru -2.72 2.84 -3.49; Ru 1.36 1.10 -5.06; Ru 1.36 1.11 5.06; Ru -1.36 1.10 -5.06; Ru -1.36 1.11 5.06; Ru 4.05 -1.49 4.55; Ru 4.05 -1.49 -4.55; Ru -4.06 -1.49 -4.55; Ru -4.06 -1.49 4.55; Ru 0.00 6.33 0.00; Ru 4.05 1.09 -5.04; Ru 4.05 1.09 5.04; Ru -4.06 1.09 -5.04; Ru -4.06 1.09 5.04; Ru -0.01 -0.62 6.64; Ru -0.01 -0.62 -6.64; Ru 0.00 -6.07 -2.93; Ru 0.00 -6.07 2.94; Ru 0.00 3.11 -6.09; Ru 0.00 3.11 6.09; Ru 0.00 -3.23 -6.09; Ru 0.00 -3.23 6.09; Ru 2.70 -0.62 6.64; Ru 2.70 -0.62 -6.64; Ru -2.71 -0.62 6.64; Ru -2.71 -0.62 -6.64; Ru 2.70 3.10 -6.09; Ru 2.70 3.10 6.09; Ru -2.71 3.10 -6.09; Ru -2.71 3.10 6.09; Ru 1.35 1.39 7.69; Ru 1.35 1.39 -7.69; Ru -1.36 1.39 7.69; Ru -1.36 1.39 -7.69; Ru 1.35 -2.35 8.17; Ru 1.35 -2.35 -8.17; Ru -1.36 -2.35 8.17; Ru -1.36 -2.35 -8.17; Ru 0.00 5.70 6.63; Ru 0.00 5.70 -6.63; Ru 4.05 1.39 7.69; Ru 4.05 1.39 -7.69; Ru -4.06 1.39 7.69; Ru -4.06 1.39 -7.69; Ru 1.35 3.98 -8.18; Ru 1.35 3.98 8.18; Ru -1.36 3.98 8.18; Ru -1.36 3.98 -8.18; Ru 0.00 -0.36 -9.26; Ru 0.00 -0.36 9.26; Ru 2.70 -0.36 -9.26; Ru 2.70 -0.36 9.26; Ru -2.71 -0.36 -9.26; Ru -2.71 -0.36 9.26; Ru -0.01 2.22 9.79; Ru -0.01 2.22 -9.79; Ru 2.70 2.22 9.78; Ru 2.70 2.22 -9.78; Ru -2.71 2.22 9.78; Ru -2.71 2.22 -9.78; Ru -0.01 -4.12 9.78; Ru -0.01 -4.12 -9.78; Ru -0.01 5.97 -9.26; Ru 0.00 5.97 9.26; Ru 1.35 -2.12 10.74; Ru 1.35 -2.12 -10.74; Ru -1.36 -2.12 -10.74; Ru -1.36 -2.12 10.74; Ru 1.35 0.61 11.38; Ru 1.35 0.61 -11.39; Ru -1.36 0.61 11.38; Ru -1.36 0.61 -11.39; Ru 1.35 4.21 10.74; Ru 1.35 4.21 -10.74; Ru -1.36 4.21 -10.74; Ru -1.36 4.21 10.74; Ru 4.05 0.61 11.38; Ru 4.05 0.61 -11.39; Ru -4.06 0.61 11.38; Ru -4.06 0.61 -11.39; Ru -0.01 -1.24 -12.69; Ru -0.01 2.50 -12.69; Ru 2.70 -1.24 -12.69; Ru -2.71 -1.24 -12.69; Ru 2.70 2.50 -12.69; Ru -2.71 2.50 -12.69; Ru -0.01 -3.83 -12.69; Ru -0.01 5.09 -12.69"}, "run_times": ["relaxations with the learned potential PET-MAD, which propose the guest's sites, 3 runs (96 to 128 atoms): 138 to 254 s each on 16 vCPUs (AMD EPYC, Intel Xeon).", "r²SCAN relaxation, 14 runs (96 to 128 atoms): 79 to 1,251 s each on 8 vCPUs (AMD EPYC, AMD EPYC 9755, Intel Xeon).", "r²SCAN single point, with a search for lower electronic states, in the DFT code, 2 runs (96 atoms): 659 to 1,333 s each on 8 vCPUs (AMD EPYC, Intel Xeon).", "PBEsol stresses of the perfect crystal, for its lattice, in the DFT code (2 atoms): 13 s on 16 vCPUs (AMD EPYC).", "PBEsol single point, with a search for lower electronic states, in the DFT code, 2 runs (96 atoms): 295 to 445 s each on 8 vCPUs (AMD EPYC).", "RPBE stresses of the perfect crystal, for its lattice, in the DFT code (2 atoms): 13 s on 16 vCPUs (AMD EPYC).", "RPBE single point, with a search for lower electronic states, in the DFT code, 2 runs (96 atoms): 255 to 458 s each on 8 vCPUs (AMD EPYC).", "r²SCAN single point, with a search for lower electronic states, in the DFT code, 9 runs (128 to 129 atoms): 493 to 3,808 s each on 16 vCPUs (AMD EPYC, AMD EPYC 9755, Intel Xeon).", "PBEsol single point, with a search for lower electronic states, in the DFT code, 3 runs (128 to 129 atoms): 353 to 872 s each on 16 vCPUs (AMD EPYC, AMD EPYC 9755, Intel Xeon).", "PBEsol single point, with a search for lower electronic states, in the DFT code, 2 runs (128 atoms): 20 to 27 s each on one H200.", "RPBE single point, with a search for lower electronic states, in the DFT code, 3 runs (128 to 129 atoms): 310 to 832 s each on 16 vCPUs (AMD EPYC, Intel Xeon).", "RPBE single point, with a search for lower electronic states, in the DFT code, 2 runs (128 atoms): 20 to 31 s each on one H200.", "r²SCAN relaxation, 6 runs (128 to 129 atoms): 250 to 611 s each on 16 vCPUs (AMD EPYC, Intel Xeon).", "r²SCAN single point, with a search for lower electronic states, in the DFT code (128 atoms): 62 s on one H200."]}